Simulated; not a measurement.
{"formula": "Gd5Sn3O", "space_group": "P6_3/mcm", "property": "magnetic ground state among collinear orders", "method": {"name": "r²SCAN", "program": "dft", "known_error": "On compounds whose moments are Gd's in our tests, it told rightly whether a magnet has a net moment or is an antiferromagnet in 74 of 88, and gave a net moment to 14 of the 68 antiferromagnets. Its competing phases and elements may have used any of our builds. Put on one zero, their energies agreed within 0.13 meV per atom in nine of ten, but about one magnetic run in fifty ended in another state."}, "notes": ["The moments are spins alone, and a site's is that within a sphere whose radius is about 0.4 of its atom's shortest bond.", "A label such as Gd1 counts that element's sites, in the structure's order.", "The values with spin–orbit coupling rest on a further run, with no atom moved and the spins started along c. All the others leave it out.", "r²SCAN can choose the wrong magnetic order in a metal."], "caution": "Some of these results are doubtful; see the notes after them.", "structure": {"cell": {"a": 9.02, "c": 6.412}, "sites": [["Gd", "4d", "1/3", "2/3", 0], ["Gd", "6g", 0.2238, 0, 0.25], ["Sn", "6g", 0.6018, 0, 0.25], ["O", "2b", 0, 0, 0]], "relaxed_in": "r²SCAN", "starting_structure": "a guess, made by putting other elements into a known structure and scaling its cell"}, "values": {"magnetic_order": "antiferromagnetic", "kind_of_order_is_decided_in_this_method": false, "net_moment_μB_per_formula_unit": 0.0, "site_moments_μB": {"Gd1": [7.31, -7.31, 7.28, -7.28], "Gd2": [7.02, -7.02], "Sn": [0.14, -0.14, 0.1, -0.1, 0.04, -0.04]}, "with_spin_orbit": {"sizes_of_spin_moments_μB": {"Gd": {"from": 6.99, "to": 7.3}}}, "without_it_on_the_same_k_points": {"sizes_of_spin_moments_μB": {"Gd": {"from": 7.02, "to": 7.32}}}, "list_of_orders": [{"order": "the ground state's order (spins opposed in 2/3 of the Gd2–Gd2 pairs at 3.49 Å, 1/3 at 3.79 Å, 1/6 of the Gd1–Gd2 pairs at 3.94 Å, 2/3 of the Gd2–Gd2 pairs at 5.15 Å and 1/3 of the Gd1–Gd1 pairs at 5.20 Å)", "energy_meV_per_magnetic_atom": -1.9}, {"order": "spins opposed in 1/3 of the Gd2–Gd2 pairs at 3.49 Å, 1/3 at 3.79 Å, 1/6 of the Gd1–Gd2 pairs at 3.94 Å, 1/3 of the Gd2–Gd2 pairs at 5.15 Å and none of the Gd1–Gd1 pairs at 5.20 Å", "energy_meV_per_magnetic_atom": -0.1}, {"order": "parallel spins", "energy_meV_per_magnetic_atom": 0}, {"order": "spins opposed in 2/3 of the Gd2–Gd2 pairs at 3.49 Å, 1/3 at 3.79 Å, half of the Gd1–Gd2 pairs at 3.94 Å, all of the Gd2–Gd2 pairs at 5.15 Å and none of the Gd1–Gd1 pairs at 5.20 Å", "energy_meV_per_magnetic_atom": 3.6}]}, "ground_state": {"method": "r²SCAN", "program": "dft", "energy_above_hull_meV_per_atom": 47}, "notes_on_the_results": {"notes": ["By their coarse meshes of k-points, the list's energies can be several meV off.", "The crystal lies 47 meV per atom above another structure of this formula, one built by analogy with a form of Ce₅Pb₃O, in space group I4/mcm.", "The magnetic order is undecided, since the lowest states are too close to rank with confidence. One of them has a net moment of 29.1 μB per formula unit, and the values are for another. Spins are parallel out to 3.21 Å, and opposed in 2/3 of the Gd2–Gd2 pairs at 3.50 Å and in 1/3 at 3.79 Å. The pairs that O bridges at over 140° are Gd–O–Gd at 5.15 Å (180°), 2/3 opposed.", "This is the lowest state found from 53 collinear starts. The list's distances and energies, per Gd, are from rougher runs with fewer k-points, on the structure relaxed from parallel spins. With the two compared states relaxed and with the full k-points, this state lies 3.4 meV per Gd below parallel spins. The list leaves out further states, from 0.0 up.", "In its magnetic order, a distortion strains the crystal by up to 0.3% and shifts atoms by up to 0.03 Å, which is averaged out in the structure that is given. Before that averaging, 1/3 of Gd2 has 2 O at 2.56 Å and 2/3 has 2 O at 2.59 Å."]}}